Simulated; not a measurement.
{"formula": "Ag3SiP7", "space_group": "P2_1/m", "property": "Seebeck coefficient against doping and temperature", "of": {"carriers": "electrons"}, "method": {"name": "Boltzmann equation at a constant relaxation time, on HSE06's bands with spin–orbit coupling, as our own script fitted them to its levels and r²SCAN's", "program": "The DFT code and BoltzTraP2 26.3.1", "known_error": "In our tests on 16 doped crystals with gaps under 1 eV in r²SCAN, it missed 66 measured coefficients by 20 μV/K in the median, and nine in ten by under 70. Our checks add no k-points between the lines that a note describes, so a value can occasionally be off by several times what they show, above all where many bands cross near an edge, as in a supercell."}, "notes": ["Each mass is that of one parabolic band with as many electrons and the same conductivity or Seebeck coefficient. Those are of the electrons alone, and count the undoped crystal's own among them.", "The values without an axis are for grains of all orientations side by side. In so low a symmetry the axes are the conductivity's principal ones, which are found anew at each doping and temperature.", "While one sign of carrier conducts, the coefficient depends on how the relaxation time changes with energy, and not on its length. The second set of values has scattering in proportion to the density of states, which in doped crystals missed measurements by more, nearly always falling short, and sometimes had the wrong sign.", "Doping only moves the Fermi level in the static crystal's bands, which is crude at 10²¹ per cm³. Phonon drag and polarons are left out, and whether the crystal can be so doped or so heated isn't calculated."], "caution": "Some of these results are doubtful; see the notes after them.", "structure": {"cell": {"a": 6.213, "b": 10.989, "c": 6.318, "beta": 106.93}, "sites": [["Ag", "2e", 0.0775, 0.25, 0.31], ["Ag", "4f", 0.3046, 0.6161, 0.6961], ["Si", "2e", 0.6932, 0.25, 0.9455], ["P", "2e", 0.3041, 0.25, 0.731], ["P", "4f", 0.1704, 0.0816, 0.8356], ["P", "4f", 0.1992, 0.6031, 0.2779], ["P", "4f", 0.2837, 0.0806, 0.1957]], "relaxed_in": "r²SCAN", "starting_structure": "a guess, made by putting other elements into another crystal's structure, and relaxing or resizing it with learned potentials"}, "values": {"net_doping_per_cm3": [1e+18, 1e+19, 1e+20, 1e+21], "seebeck_coefficient_microvolt_per_K": {"300 K": [-450, -259, -115, -32], "600 K": [-569, -373, -194, -65], "900 K": [-556, -437, -248, -95]}, "seebeck_coefficient_with_scattering_by_density_of_states_microvolt_per_K": {"300 K": [-381, -190, -46, -11], "600 K": [-482, -287, -115, -22], "900 K": [-491, -351, -168, -36]}, "seebeck_coefficient_by_axis_microvolt_per_K": {"best conducting": {"300 K": [-452, -260, -111, -26], "600 K": [-563, -366, -186, -54], "900 K": [-588, -426, -236, -83]}, "second": {"300 K": [-450, -260, -120, -25], "600 K": [-571, -376, -196, -53], "900 K": [-512, -433, -244, null]}, "third": {"300 K": [-446, -255, -115, -49], "600 K": [-580, -385, -212, -93], "900 K": [-562, -466, -280, -124]}}, "conductivity_over_relaxation_time_1e18_per_ohm_m_s": {"300 K": [0.067, 0.66, 5.9, 39], "600 K": [0.057, 0.56, 5.2, 38], "900 K": [0.055, 0.49, 4.6, 35]}, "conductivity_over_relaxation_time_by_axis_1e18_per_ohm_m_s": {"best conducting": {"300 K": [0.096, 0.95, 8.5, 47], "600 K": [0.08, 0.79, 7.3, 45], "900 K": [0.072, 0.66, 6.2, 42]}, "second": {"300 K": [0.067, 0.66, 5.9, 40], "600 K": [0.058, 0.57, 5.4, 37], "900 K": [0.058, 0.49, 4.7, 34]}, "third": {"300 K": [0.038, 0.38, 3.2, 31], "600 K": [0.033, 0.33, 3.1, 31], "900 K": [0.036, 0.31, 3.1, 30]}}, "undoped_seebeck_coefficient_microvolt_per_K": {"600 K": -165, "900 K": -104}, "undoped_seebeck_coefficient_with_scattering_by_density_of_states_microvolt_per_K": {"600 K": -318, "900 K": -164}, "undoped_seebeck_coefficient_by_axis_microvolt_per_K": {"best conducting": {"600 K": 80, "900 K": 74}, "second": {"600 K": -479, "900 K": -335}, "third": {"600 K": -127, "900 K": -93}}, "undoped_conductivity_over_relaxation_time_1e18_per_ohm_m_s": {"600 K": 0.00059, "900 K": 0.024}, "undoped_conductivity_over_relaxation_time_by_axis_1e18_per_ohm_m_s": {"best conducting": {"600 K": 0.00075, "900 K": 0.031}, "second": {"600 K": 0.00063, "900 K": 0.025}, "third": {"600 K": 0.00038, "900 K": 0.017}}, "undoped_carriers_of_each_sign_per_cm3": {"600 K": 6100000000000000.0, "900 K": 2.8e+17}, "fermi_level_above_the_conduction_band_bottom_eV": {"300 K": [-0.07, 0.0, 0.09, 0.32], "600 K": [-0.2, -0.08, 0.06, 0.3], "900 K": [-0.36, -0.19, 0.0, 0.28]}, "conductivity_mass_in_electron_masses": {"300 K": [0.42, 0.43, 0.48, 0.72], "600 K": [0.5, 0.5, 0.54, 0.75], "900 K": [0.58, 0.58, 0.61, 0.8]}, "seebeck_mass_in_electron_masses": {"300 K": [0.71, 0.73, 0.92, 1.1], "600 K": [0.9, 0.91, 0.98, 1.1], "900 K": [1.0, 1.0, 1.0, 1.1]}, "highest_power_factor_over_relaxation_time_1e10_W_per_m_K2_s": {"300 K": 8.0, "600 K": 22, "900 K": 37}, "doping_at_that_power_factor_per_cm3": {"300 K": 2e+20, "600 K": 3e+20, "900 K": 4e+20}, "seebeck_coefficient_at_that_power_factor_microvolt_per_K": {"300 K": -95, "600 K": -135, "900 K": -152}, "with_a_coefficient_of_at_least_100_microvolt_per_K": {"highest_power_factor_over_relaxation_time_1e10_W_per_m_K2_s": {"300 K": 8.0}, "doping_at_that_power_factor_per_cm3": {"300 K": 1e+20}, "seebeck_coefficient_at_that_power_factor_microvolt_per_K": {"300 K": -102}}, "gap_of_these_bands_eV": 0.96}, "ground_state": {"method": "r²SCAN", "program": "dft", "energy_above_hull_meV_per_atom": 23, "magnetic_order": "none"}, "notes_on_the_results": {"notes": ["The bands are r²SCAN's, corrected by a fit to HSE06's own levels at 37 k-points. Near the edges the fit misses a point that is left out of it by about 3 meV, on average.", "The bands have a gap of 0.96 eV. HSE06 was made self-consistent on a thin k-mesh, which can widen a narrow gap by about 0.05 eV.", "Within 0.3 eV of their bottom, the conduction bands have minima at a point near k = (0.23, 0, 0.4) (2 valleys) and at the zone-boundary point k = (0.5, 0, −0.5) (one valley, 0.10 eV higher). Here k is in the reciprocal axes of the conventional cell. Valleys with a barrier of under 15 meV between them count as one. Where two bands cross, the interpolation can make the crossing look like a valley.", "The sums count the calculated bands' states within 1.2 eV of the band edges, with BoltzTraP2's limit on the Fermi function's argument (fd._FD_XMAX) set to 60. For the second set, our script finds the mean squared velocity at each energy in bins of 0.005 meV, on up to eight randomly shifted k-meshes.", "BoltzTraP2 interpolated the bands from 831 k-points that symmetry leaves distinct, and misses further points near the edges by about 3 meV. The crystal's lattice planes lie up to 11.0 Å apart, so each k-point near a band edge was put on a line of 12 across the zone, at right angles to those planes. As a check, the sums were repeated with lines of half as many, and with a Fourier series that is smoother from one line to the next, each time with other random shifts. That changes the given tables of Seebeck coefficients and conductivities by 4% or less, with a coefficient's size taken as at least 86 μV/K and at most 500. Any that it changes by over 5%, or doesn't give, is null, as is an axis's coefficient wherever its conductivity is. So is any mass or power factor that rests on one, or itself changes by over 10%, or whose best doping isn't settled.", "The undoped crystal's own electrons and holes change the coefficient by 10 μV/K or more up to 10¹⁸ per cm³ at 900 K, and the second set's often at heavier doping and lower temperature too. Those values hang on the gap, and on giving electrons and holes the same relaxation time.", "The undoped values hang on the gap, and the coefficient above all on the assumption that electrons and holes have the same relaxation time. At 600 K they hold only for a perfect crystal, since a real one's defects can outnumber so few carriers. At 300 K so few carriers cross the gap that they aren't given.", "The highest power factor is sought among the dopings of 10¹⁷ to 10²¹ per cm³ that give the coefficient the carriers' own sign, and leave the Fermi level within 0.5 eV of the gap. At 300 K its coefficient is under 100 μV/K in size, so the carriers' own conduction of heat would leave a poor thermoelectric.", "The remaining notes are on the crystal's structure and ground state.", "At its size, the gap in r²SCAN is typically 20 to 40% too narrow, by our tests, and can be under half the real one."]}, "run_times": {"this_property": ["r²SCAN+SOC single point with band energies, 8 runs (22 atoms, 48 k-points): from 23 s (bands at 36 k-points) to 89 s (bands at 55 k-points) on 16 vCPUs, summing to 6.1 min.", "Gaussian-process model of a hybrid's correction to the bands, 3 runs: 1 s each on 4 vCPUs (AMD EPYC), summing to 3 s.", "HSE06+SOC single point with band energies, 4 runs (22 atoms, 12 k-points, light settings): from 1.9 min (bands at 6 k-points) to 2.4 min (bands at 9 k-points) on 32 vCPUs (Intel Xeon), summing to 8.4 min.", "r²SCAN+SOC single point with band energies, 7 runs (22 atoms, 48 k-points): from 56 s to 4.5 min (both of those: bands at 70 k-points) on 16 vCPUs (Intel Xeon), summing to 16 min.", "BoltzTraP2, band interpolation and Boltzmann transport, 3 runs (22 atoms, 12 bands): from 15 s to 15 s (both of those: 831 irreducible k-points) on 4 vCPUs (AMD EPYC), summing to 45 s.", "BoltzTraP2, band interpolation and search for valleys (22 atoms, 12 bands, 349 irreducible k-points): 4 s on 4 vCPUs (AMD EPYC).", "Together these used 11 vCPU-hours."]}}